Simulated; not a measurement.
{"material": "P4/nmm Ta₂Se(001) on Pm-3m BaSnO₃(100)", "family": "metals on semiconductors and insulators", "design": {"substrate": "BaSnO3", "film": "Ta2Se", "fit": 1}, "method": "One abrupt interface between two stoichiometric slabs in vacuum, at 0 K, with the film strained to the substrate. Indices are on the axes of each space group's standard setting. Each crystal was relaxed beforehand in r²SCAN+rVV10 in VASP. The learned potential PET-MAD ranked its faces and endings, and with D3 chose the arrangement, and but for magnetic metals and some other magnets set the film's thinning and inner displacements and each slab's far face, which DFT holds as they are. r²SCAN+rVV10 in our DFT code (PAW, 480 eV, dipole correction) relaxed up to 6 Å on each side of the interface, and the same atoms of each slab alone, for up to three pairs of endings. The values are those of the pair with the highest work of separation less the cost of its two cuts, which is the potential's less what the bare slabs gain in DFT. Band edges are those of the unstrained bulk crystals in HSE06, plus any spin–orbit shift from r²SCAN in VASP, lined up by the atoms' potentials in each slab's middle, and followed to the interface along any field there.", "check_against_measurements": {"summary": "The barriers were compared with published measurements on 249 pairs, whatever face was measured and with a pair's two barriers related by its measured gap, and were 0.45 eV off for electrons and 0.53 for holes (root mean square), with the largest misses on wide gaps. Their differences between two substrates under one metal beat predicting none, though for electrons only narrowly without the gaps of over 5 eV, but those between two metals on one substrate didn't: they were 0.44 eV off against 0.38, though 70% of those measured at 0.2 eV or more had the right sign. The works were compared with those of 62 pairs, mostly from liquid drops on ceramics or glass and then raised by 28% (the median by which the solid metals' calculated surface energies exceed their liquids' measured surface tensions), and were 0.76 J/m² too high on average, most of all on nitrides, SiC and diamond, and their differences were worse than predicting none (1.04 against 0.54 J/m²). The dipole is unchecked. Where two metals' barriers were calculated to differ by 0.65 eV or more, the measured difference was typically a third of that, so a ranking of metals is the calculation's, and may not hold in real contacts. The 25 electron barriers that were calculated at 0.6 eV or less, with 1.5 eV or more for holes, were 0.5 eV too low on average. About a fifth of the library was added after this comparison: most of its magnets, ordered alloys and semimetals, every crystal of over 24 atoms, and those with Pr, Nd or a noble gas. Eleven electron barriers with those metals, seven of them Cr's, were then 0.77 eV off, or 0.43 without Cr on BN, which was 2.2 eV too low. Three more were stopped unfinished.", "properties": {"electron barrier": {"bar": "missed, with an error in a change of substrate of 0.63 eV, against a bar of 0.40 and 1.31 for predicting no change", "least_change_taken_as_resolved": "0.65 eV"}, "hole barrier": {"bar": "missed, with an error in a change of substrate of 0.80 eV, against a bar of 0.40 and 1.71 for predicting no change", "least_change_taken_as_resolved": "0.8 eV"}}, "failed": {"a barrier's change between two metals on one substrate": "an error of 0.44 eV, against a bar of 0.40 and 0.38 for predicting no change", "work of separation": "an error in a change of 1.04 J/m², against a bar of 0.45 and 0.54 for predicting no change"}}, "known_limit": "Against measurements of liquid metals on crystals with a gap, this method's works of separation did worse than predicting no change. They are those of ideal, clean faces, and can be many times the measured ones, above all on diamond, SiC and nitrides.", "warnings": ["Nothing tests how far the two crystals would react in time, or whether this interface could be grown. Other faces, endings or oxygen contents can give very different values."], "substrate": {"formula": "BaSnO3", "space_group": "Pm-3m", "lattice_lengths_A": [4.123, 4.123, 4.123], "face": "(100)", "cells_in_the_ending": 1, "outer_planes_before_relaxing": "SnO₂, BaO at 2.1 Å", "on_the_relaxed_bare_face": "each element's outermost atom lies at a depth of 0.0 Å for O, 0.0 Å for Sn and 2.0 Å for Ba", "hse06_gap_eV": 2.58, "r2scan_rvv10_gap_without_spin_orbit_coupling_eV": 1.63, "spin_orbit_coupling_included": true, "bare_ionisation_energy_eV": 6.92, "bare_electron_affinity_eV": 4.34}, "film": {"formula": "Ta2Se", "space_group": "P4/nmm", "lattice_lengths_A": [3.366, 3.366, 9.98], "face": "(001)", "cells_in_the_ending": 1, "outer_planes_before_relaxing": "Se, Ta at 1.2 Å, Ta at 2.8 Å", "on_the_relaxed_bare_face": "each element's outermost atom lies at a depth of 0.0 Å for Se and 1.3 Å for Ta", "note": "The lattice lengths are the unstrained crystal's, and the bare levels the strained film's.", "bare_work_function_eV": 3.68}, "fit": "8 cells of Ta₂Se(001) on 5 of BaSnO₃(100), with [1-10] along [012], in 85.0 Å² and 221 atoms; the film is strained by −3.2% and −3.2% in the plane and +3.7% along its normal", "values": {"electron_barrier_eV": 0.53, "hole_barrier_eV": 2.05, "work_of_separation_J_per_m2": 0.6, "shortest_distance_across_A": 3.02, "interface_dipole_eV": -1.19}, "standard_errors": {}, "definitions": {"electron_barrier_eV": "The substrate's conduction edge less the Fermi level.", "hole_barrier_eV": "The Fermi level less the substrate's valence edge.", "work_of_separation_J_per_m2": "The energy to part the interface into two relaxed slabs, with the film still strained.", "shortest_distance_across_A": "The shortest distance between an atom of the substrate and one of the film.", "interface_dipole_eV": "How far joining raises the film's levels against the substrate's, from where a common vacuum level puts them."}, "search": ["the learned potential PET-MAD, with D3's dispersion, relaxed 32 placings of 2 pairs of endings, and has a work of separation of 0.67 J/m² for this one", "BaSnO₃ ends, before relaxing and in one cell of its face, in SnO₂, BaO at 2.1 Å", "Ta₂Se ends, before relaxing and in one cell of its face, in Se, Ta at 1.2 Å, Ta at 2.8 Å"], "other_endings": ["in the same DFT with BaSnO₃ ending in BaO, SnO₂ at 2.1 Å, which ranks 0.18 J/m² behind: electron barrier 0.75 eV, hole barrier 1.83 eV, dipole +0.59 eV and work of separation 0.43 J/m², with a bare ionisation energy of 4.93 eV for BaSnO₃ and Se–O nearest across (its joined cell's furthest atom, of Ba, moved 0.16 Å)"], "bonding": "shortest distance across 3.02 Å (Se–Sn, the film's atom first); contacts within 1.17 times their covalent radii and 0.7 Å of both atoms' shortest: Se–Sn 1.2 per nm² at 3.02 Å", "structure": {"cell_A": [[4.123, 8.247, 0.0], [-8.247, 4.123, 0.0], [0.0, 0.0, 53.76]], "symbols": "Ba O Sn O O Ba O Sn O O Ba O Sn O O Ba O Sn O O Ba O Sn O O Ba O Sn O O Ba O Sn O O Ba O Sn O O Ba O Sn O O Ba O Sn O O Ba O Sn O O Ba O Sn O O Ba O Sn O O Ba O Sn O O Ba O Sn O O Ba O Sn O O Ba O Sn O O Ba O Sn O O Ba O Sn O O Ba O Sn O O Ba O Sn O O Ba O Sn O O Ba O Sn O O Ba O Sn O O Ba O Sn O O Se Ta Ta Ta Ta Se Se Ta Ta Ta Ta Se Se Ta Ta Ta Ta Se Se Ta Ta Ta Ta Se Se Ta Ta Ta Ta Se Se Ta Ta Ta Ta Se Se Ta Ta Ta Ta Se Se Ta Ta Ta Ta Se Se Ta Ta Ta Ta Se Se Ta Ta Ta Ta Se Se Ta Ta Ta Ta Se Se Ta Ta Ta Ta Se Se Ta Ta Ta Ta Se Se Ta Ta Ta Ta Se Se Ta Ta Ta Ta Se Se Ta Ta Ta Ta Se", "substrate_atoms": 125, "positions_from_the_learned_potential_A": [[-4.12, 4.12, 7.42], [-2.06, 6.18, 7.3], [-2.06, 6.18, 9.34], [-4.12, 6.18, 9.36], [-2.06, 4.12, 9.36], [-4.13, 4.12, 11.44], [-2.06, 6.19, 11.41], [-2.06, 6.18, 13.47], [-4.12, 6.18, 13.47], [-2.06, 4.12, 13.47], [-4.12, 4.12, 15.53], [-2.06, 6.18, 15.53], [-2.06, 6.18, 17.59], [-4.12, 6.18, 17.59], [-2.06, 4.12, 17.59], [-4.12, 4.12, 19.65], [-2.06, 6.18, 19.65], [-2.06, 6.19, 21.7], [-4.12, 6.18, 21.73], [-2.05, 4.12, 21.73], [-4.13, 4.13, 23.8], [-2.06, 6.18, 23.78], [-2.06, 6.19, 25.78], [-4.12, 6.17, 25.86], [-2.05, 4.13, 25.88], [-4.12, 8.25, 7.42], [-2.06, 10.31, 7.3], [-2.06, 10.31, 9.34], [-4.12, 10.31, 9.36], [-2.06, 8.24, 9.36], [-4.13, 8.24, 11.44], [-2.06, 10.31, 11.41], [-2.06, 10.31, 13.47], [-4.12, 10.31, 13.47], [-2.06, 8.25, 13.47], [-4.12, 8.25, 15.53], [-2.06, 10.31, 15.53], [-2.06, 10.31, 17.59], [-4.12, 10.31, 17.59], [-2.06, 8.25, 17.59], [-4.12, 8.25, 19.65], [-2.06, 10.31, 19.65], [-2.06, 10.31, 21.7], [-4.12, 10.31, 21.74], [-2.06, 8.25, 21.74], [-4.12, 8.25, 23.8], [-2.02, 10.3, 23.78], [-2.05, 10.32, 25.79], [-4.1, 10.31, 25.81], [-2.08, 8.25, 25.84], [-4.12, 12.37, 7.42], [-6.19, 6.18, 7.3], [-6.19, 6.18, 9.34], [0.0, 2.06, 9.36], [-6.18, 4.12, 9.36], [4.12, 8.24, 11.44], [-6.19, 6.19, 11.41], [-6.18, 6.18, 13.47], [-0.0, 2.06, 13.47], [-6.18, 4.12, 13.47], [0.0, 0.0, 15.53], [-6.18, 6.18, 15.53], [-6.18, 6.18, 17.59], [-0.0, 2.06, 17.59], [-6.18, 4.12, 17.59], [0.0, 0.0, 19.65], [-6.18, 6.18, 19.65], [-6.18, 6.19, 21.7], [-0.0, 2.06, 21.74], [-6.18, 4.13, 21.74], [-0.0, 0.0, 23.8], [-6.17, 6.23, 23.78], [-6.19, 6.2, 25.79], [-0.02, 2.06, 25.79], [-6.18, 4.15, 25.8], [0.0, 4.12, 7.42], [2.06, 6.18, 7.3], [2.06, 6.18, 9.34], [0.0, 6.18, 9.36], [-6.18, 8.24, 9.36], [-0.0, 4.12, 11.44], [2.06, 6.19, 11.41], [2.06, 6.18, 13.47], [0.0, 6.18, 13.47], [2.06, 4.12, 13.47], [-0.0, 4.12, 15.53], [2.06, 6.18, 15.53], [2.06, 6.18, 17.59], [0.0, 6.18, 17.59], [2.06, 4.12, 17.59], [-0.0, 4.12, 19.65], [2.06, 6.18, 19.65], [2.06, 6.18, 21.7], [0.0, 6.19, 21.73], [-6.18, 8.25, 21.71], [-0.0, 4.12, 23.8], [2.06, 6.14, 23.78], [2.07, 6.18, 25.8], [0.0, 6.2, 25.86], [2.06, 4.13, 25.95], [0.0, 8.25, 7.42], [-2.06, 2.06, 7.3], [-2.06, 2.06, 9.34], [0.0, 10.31, 9.36], [2.06, 8.24, 9.36], [-0.0, 8.24, 11.44], [-2.06, 2.06, 11.41], [-2.06, 2.06, 13.47], [-4.12, 2.06, 13.47], [2.06, 8.25, 13.47], [-0.0, 8.25, 15.53], [-2.06, 2.06, 15.53], [-2.06, 2.06, 17.59], [-4.12, 2.06, 17.59], [2.06, 8.25, 17.59], [-0.0, 8.25, 19.65], [-2.06, 2.06, 19.65], [-2.06, 2.06, 21.7], [-4.12, 2.06, 21.71], [2.07, 8.25, 21.75], [0.0, 8.24, 23.8], [-2.11, 2.08, 23.78], [-2.07, 2.06, 25.79], [-4.13, 2.07, 25.94], [2.06, 8.23, 25.8], [-0.15, 0.09, 46.46], [2.94, 6.27, 45.19], [-0.15, 0.09, 43.53], [2.94, 6.27, 41.98], [-0.15, 0.09, 40.3], [2.94, 6.27, 39.01], [-0.15, 0.09, 36.16], [2.94, 6.27, 34.87], [-0.15, 0.09, 33.19], [2.94, 6.27, 31.65], [-0.15, 0.09, 29.96], [2.93, 6.28, 28.71], [1.91, 4.21, 46.46], [0.88, 2.15, 45.19], [1.91, 4.21, 43.53], [0.88, 2.15, 41.98], [1.91, 4.21, 40.3], [0.88, 2.15, 39.01], [1.91, 4.21, 36.16], [0.88, 2.15, 34.87], [1.91, 4.21, 33.19], [0.88, 2.15, 31.64], [1.91, 4.21, 29.98], [0.88, 2.14, 28.72], [-3.24, 9.37, 46.46], [-4.28, 7.3, 45.19], [-3.24, 9.36, 43.53], [-4.27, 7.3, 41.98], [-3.24, 9.36, 40.3], [-4.27, 7.3, 39.01], [-3.24, 9.36, 36.16], [-4.27, 7.3, 34.87], [-3.24, 9.36, 33.19], [-4.28, 7.3, 31.63], [-3.25, 9.36, 29.98], [-4.27, 7.31, 28.7], [-4.28, 2.15, 46.46], [-1.18, 8.33, 45.19], [-4.27, 2.15, 43.53], [-1.18, 8.33, 41.98], [-4.27, 2.15, 40.3], [-1.18, 8.33, 39.01], [-4.27, 2.15, 36.16], [-1.18, 8.33, 34.87], [-4.27, 2.15, 33.19], [-1.18, 8.34, 31.64], [-4.27, 2.15, 29.98], [-1.18, 8.33, 28.72], [-5.31, 5.24, 46.46], [-6.34, 3.18, 45.19], [-5.3, 5.24, 43.53], [-6.34, 3.18, 41.98], [-5.3, 5.24, 40.3], [-6.34, 3.18, 39.01], [-5.3, 5.24, 36.16], [-6.34, 3.18, 34.87], [-5.3, 5.24, 33.19], [-6.34, 3.18, 31.64], [-5.29, 5.24, 29.98], [-6.34, 3.18, 28.72], [-2.21, 6.27, 46.46], [-3.24, 4.21, 45.19], [-2.21, 6.27, 43.53], [-3.24, 4.21, 41.98], [-2.21, 6.27, 40.3], [-3.24, 4.21, 39.01], [-2.21, 6.27, 36.16], [-3.24, 4.21, 34.87], [-2.21, 6.27, 33.19], [-3.24, 4.21, 31.63], [-2.22, 6.27, 29.96], [-3.25, 4.22, 28.69], [0.88, 7.3, 46.46], [-0.15, 5.24, 45.19], [0.88, 7.3, 43.53], [-0.15, 5.24, 41.98], [0.88, 7.3, 40.3], [-0.15, 5.24, 39.01], [0.88, 7.3, 36.16], [-0.15, 5.24, 34.87], [0.88, 7.3, 33.19], [-0.15, 5.24, 31.64], [0.87, 7.31, 29.98], [-0.16, 5.24, 28.71], [-1.18, 3.18, 46.46], [-2.21, 1.12, 45.19], [-1.18, 3.18, 43.53], [-2.21, 1.12, 41.98], [-1.18, 3.18, 40.3], [-2.21, 1.12, 39.01], [-1.18, 3.18, 36.16], [-2.21, 1.12, 34.87], [-1.18, 3.18, 33.19], [-2.21, 1.12, 31.65], [-1.19, 3.19, 29.98], [-2.21, 1.13, 28.71]], "relaxed_positions_A": [[-4.12, 4.12, 7.42], [-2.06, 6.18, 7.3], [-2.06, 6.18, 9.34], [-4.12, 6.18, 9.36], [-2.06, 4.12, 9.36], [-4.13, 4.12, 11.44], [-2.06, 6.19, 11.41], [-2.06, 6.18, 13.47], [-4.12, 6.18, 13.47], [-2.06, 4.12, 13.47], [-4.12, 4.12, 15.53], [-2.06, 6.18, 15.53], [-2.06, 6.18, 17.59], [-4.12, 6.18, 17.59], [-2.06, 4.12, 17.59], [-4.12, 4.12, 19.65], [-2.06, 6.18, 19.65], [-2.06, 6.18, 21.71], [-4.12, 6.18, 21.72], [-2.06, 4.12, 21.72], [-4.12, 4.13, 23.81], [-2.06, 6.18, 23.78], [-2.06, 6.19, 25.8], [-4.13, 6.17, 25.83], [-2.04, 4.12, 25.85], [-4.12, 8.25, 7.42], [-2.06, 10.31, 7.3], [-2.06, 10.31, 9.34], [-4.12, 10.31, 9.36], [-2.06, 8.24, 9.36], [-4.13, 8.24, 11.44], [-2.06, 10.31, 11.41], [-2.06, 10.31, 13.47], [-4.12, 10.31, 13.47], [-2.06, 8.25, 13.47], [-4.12, 8.25, 15.53], [-2.06, 10.31, 15.53], [-2.06, 10.31, 17.59], [-4.12, 10.31, 17.59], [-2.06, 8.25, 17.59], [-4.12, 8.25, 19.65], [-2.06, 10.31, 19.65], [-2.06, 10.31, 21.71], [-4.12, 10.31, 21.72], [-2.07, 8.25, 21.72], [-4.12, 8.25, 23.81], [-2.02, 10.31, 23.76], [-2.06, 10.32, 25.78], [-4.1, 10.31, 25.79], [-2.08, 8.25, 25.82], [-4.12, 12.37, 7.42], [-6.19, 6.18, 7.3], [-6.19, 6.18, 9.34], [0.0, 2.06, 9.36], [-6.18, 4.12, 9.36], [4.12, 8.24, 11.44], [-6.19, 6.19, 11.41], [-6.18, 6.18, 13.47], [0.0, 2.06, 13.47], [-6.18, 4.12, 13.47], [0.0, 0.0, 15.53], [-6.18, 6.18, 15.53], [-6.18, 6.18, 17.59], [0.0, 2.06, 17.59], [-6.18, 4.12, 17.59], [0.0, 0.0, 19.65], [-6.18, 6.18, 19.65], [-6.19, 6.19, 21.71], [-0.01, 2.06, 21.73], [-6.19, 4.13, 21.72], [-0.0, 0.0, 23.81], [-6.18, 6.23, 23.76], [-6.2, 6.19, 25.78], [-0.02, 2.06, 25.77], [-6.19, 4.15, 25.78], [0.0, 4.12, 7.42], [2.06, 6.18, 7.3], [2.06, 6.18, 9.34], [0.0, 6.18, 9.36], [-6.18, 8.24, 9.36], [-0.0, 4.12, 11.44], [2.06, 6.19, 11.41], [2.06, 6.18, 13.47], [0.0, 6.18, 13.47], [2.06, 4.12, 13.47], [0.0, 4.12, 15.53], [2.06, 6.18, 15.53], [2.06, 6.18, 17.59], [0.0, 6.18, 17.59], [2.06, 4.12, 17.59], [0.0, 4.12, 19.65], [2.06, 6.18, 19.65], [2.06, 6.18, 21.71], [-0.0, 6.19, 21.72], [-6.19, 8.25, 21.69], [-0.01, 4.12, 23.82], [2.06, 6.14, 23.77], [2.07, 6.18, 25.79], [0.0, 6.21, 25.84], [2.06, 4.12, 25.93], [0.0, 8.25, 7.42], [-2.06, 2.06, 7.3], [-2.06, 2.06, 9.34], [0.0, 10.31, 9.36], [2.06, 8.24, 9.36], [-0.0, 8.24, 11.44], [-2.06, 2.06, 11.41], [-2.06, 2.06, 13.47], [-4.12, 2.06, 13.47], [2.06, 8.25, 13.47], [0.0, 8.25, 15.53], [-2.06, 2.06, 15.53], [-2.06, 2.06, 17.59], [-4.12, 2.06, 17.59], [2.06, 8.25, 17.59], [0.0, 8.25, 19.65], [-2.06, 2.06, 19.65], [-2.07, 2.06, 21.71], [-4.12, 2.06, 21.69], [2.06, 8.24, 21.73], [-0.0, 8.24, 23.82], [-2.11, 2.07, 23.77], [-2.07, 2.05, 25.79], [-4.13, 2.06, 25.92], [2.07, 8.23, 25.78], [-0.15, 0.09, 46.47], [2.95, 6.27, 45.2], [-0.14, 0.09, 43.54], [2.95, 6.27, 41.98], [-0.15, 0.08, 40.3], [2.95, 6.27, 39.02], [-0.15, 0.09, 36.16], [2.95, 6.27, 34.87], [-0.15, 0.08, 33.19], [2.94, 6.27, 31.64], [-0.15, 0.08, 29.99], [2.93, 6.28, 28.69], [1.91, 4.21, 46.47], [0.88, 2.14, 45.2], [1.92, 4.21, 43.54], [0.89, 2.15, 41.98], [1.92, 4.21, 40.3], [0.89, 2.15, 39.02], [1.92, 4.21, 36.16], [0.89, 2.15, 34.87], [1.92, 4.21, 33.19], [0.89, 2.14, 31.63], [1.92, 4.21, 29.99], [0.9, 2.14, 28.7], [-3.24, 9.36, 46.47], [-4.27, 7.3, 45.2], [-3.24, 9.36, 43.54], [-4.27, 7.3, 41.98], [-3.24, 9.36, 40.3], [-4.27, 7.3, 39.02], [-3.24, 9.36, 36.16], [-4.27, 7.3, 34.87], [-3.24, 9.36, 33.19], [-4.27, 7.3, 31.63], [-3.25, 9.35, 29.99], [-4.26, 7.3, 28.7], [-4.27, 2.15, 46.47], [-1.18, 8.33, 45.2], [-4.27, 2.15, 43.54], [-1.18, 8.33, 41.98], [-4.27, 2.15, 40.3], [-1.18, 8.33, 39.02], [-4.27, 2.15, 36.16], [-1.18, 8.33, 34.87], [-4.27, 2.15, 33.19], [-1.18, 8.33, 31.63], [-4.26, 2.15, 29.99], [-1.17, 8.32, 28.71], [-5.3, 5.24, 46.47], [-6.33, 3.18, 45.2], [-5.3, 5.24, 43.54], [-6.33, 3.18, 41.98], [-5.3, 5.24, 40.3], [-6.33, 3.18, 39.02], [-5.3, 5.24, 36.16], [-6.33, 3.18, 34.87], [-5.3, 5.24, 33.19], [-6.33, 3.17, 31.63], [-5.29, 5.23, 29.99], [-6.34, 3.16, 28.7], [-2.21, 6.27, 46.47], [-3.24, 4.21, 45.2], [-2.21, 6.27, 43.54], [-3.24, 4.21, 41.98], [-2.21, 6.27, 40.3], [-3.24, 4.21, 39.02], [-2.21, 6.27, 36.16], [-3.24, 4.21, 34.87], [-2.21, 6.27, 33.19], [-3.24, 4.21, 31.63], [-2.21, 6.27, 29.96], [-3.24, 4.22, 28.7], [0.88, 7.3, 46.47], [-0.15, 5.24, 45.2], [0.89, 7.3, 43.54], [-0.14, 5.24, 41.98], [0.89, 7.3, 40.3], [-0.15, 5.24, 39.02], [0.89, 7.3, 36.16], [-0.15, 5.24, 34.87], [0.89, 7.3, 33.19], [-0.14, 5.24, 31.63], [0.88, 7.31, 29.99], [-0.15, 5.24, 28.71], [-1.18, 3.18, 46.47], [-2.21, 1.11, 45.2], [-1.17, 3.18, 43.54], [-2.21, 1.12, 41.98], [-1.18, 3.18, 40.3], [-2.21, 1.12, 39.02], [-1.18, 3.18, 36.16], [-2.21, 1.12, 34.87], [-1.18, 3.18, 33.19], [-2.2, 1.12, 31.64], [-1.17, 3.19, 29.99], [-2.19, 1.14, 28.69]], "largest_force_eV_per_A": 0.049}, "run_times": ["structure search with the learned potential PET-MAD and D3 (221 atoms): 483 s on 16 vCPUs (AMD EPYC).", "r²SCAN+rVV10 potentials and edges of a bulk crystal in our DFT code (5 atoms): 8 s on 16 vCPUs (AMD EPYC).", "HSE06 band edges of a bulk crystal in our DFT code (5 atoms): 6 s on 16 vCPUs (AMD EPYC).", "r²SCAN+rVV10 relaxation of a slab in our DFT code, 5 runs (96 to 221 atoms): 70 to 941 s each on 16 vCPUs (AMD EPYC).", "r²SCAN+rVV10 single point of a slab in our DFT code, 2 runs (221 atoms): 387 to 523 s each on 60 vCPUs (Intel Xeon).", "r²SCAN+rVV10 single point of a slab in our DFT code, 3 runs (96 to 125 atoms): 160 to 294 s each on 16 vCPUs (AMD EPYC, Intel Xeon)."]}